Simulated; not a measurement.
{"film": "amorphous In–Ga–Zn oxide (In:Ga:Zn = 1:1:4)", "defect": "a doubly ionised oxygen vacancy", "series": "Oxygen vacancies in whole cells of amorphous In–Ga–Zn oxides, from film to film", "method": "Plane-wave PAW DFT in our DFT code, at the one k-point (¼, ¼, ¼) and at the film's own fixed lattice. r²SCAN found the structures, with the middle of a smooth cutoff at 330 eV in the searches and then at 540 eV. HSE06, DD-PBE0 and HISS are single points at those structures, at 510 eV. DD-PBE0 has 1/ε∞ = 0.272 of exact exchange, by the film's calculated ε∞, and HISS is a double range-separated hybrid. An even number of electrons was relaxed without spin, and then tested for a lower magnetic state in r²SCAN, but not in the hybrids. \"HSE06, relaxed\" has each structure converged again in HSE06. The search alone was at the k-point (½, ½, ½). A site is named by the metals about its O in the perfect film. A vacancy's site is the O's place that is left over when all O are matched to those by the least movement. The vacancy was relaxed at every O, and again with each near O halfway into it. Further starts came from a learned potential, which relaxed nine hard shakes at every O, and annealed the 16 lowest sites for 16 ps at up to 900 K. The neutral vacancy was relaxed at every O and about the lowest ionised forms, with metals drawn together, but had no anneal of its own, which may raise the level. A neutral form counts only if it keeps its electrons, though one that gives them to the conduction band may lie lower. A minimum or a hop wasn't kept if its atoms that move over 0.5 Å (16 or more, for a neutral form) form a chain across the cell, and so join their own images. A glass can relax for good when it's disturbed. So at low or limiting minima the defect was undone and the film relaxed, and any gain of over 0.05 eV was added back there, and at each minimum that is nearer to that film than to the first. That test can miss a gain, so a low site may still owe some of its depth to one. It can also find a gain that a form hadn't taken, which puts that form too high. A vacancy's O was put back in its own place and in other holes, 24 of them for the lowest sites. Hops between those minima were then tried in rounds, the likeliest to carry the flow first, by nudged elastic bands, and each saddle was converged and relaxed down both sides. It gets the lesser of their gains, and lies no lower than either. A converged elastic band also joins its own ends, at its top, and a low one that failed to was run longer, with twice the images. A band can step over a narrow saddle or a gain, or pass through a minimum or a hop that spans the cell, and so may join its ends too low. A minimum's chain across the cell was counted from the first film. But once the search had ended, up to two refused minima of charge +2 were tested further, if they lay over 0.05 eV under the lowest and had no chain as counted from a film that had relaxed for good. Each was kept if it stayed that low after more tests for a gain, and also after allowing for its change against plain vacancies in a cell four times as large. A gain that those tests found was also added back at any kept minimum that is nearer to its film than to every earlier one. The long-range barrier is the top of the lowest way that was found from a site to its own periodic image, over the cell's lowest site, without the zero-point energy. The diffusivity D is that of one defect in equilibrium on the whole periodic network, as the mean of three axes. The search aims at the lowest way in any direction, so D is often that of one channel, which repeats from cell to cell. Rates are from harmonic transition-state theory with quantum modes and no thermal expansion, times Skodje and Truhlar's tunnelling factor for a parabolic barrier. A prefactor is one saddle's rate divided by exp(−barrier/kT), so it includes the zero-point energy, which the barrier leaves out. Every method's rate has r²SCAN's prefactor, in which any other mode within 15 cm⁻¹ of zero counts as 15. The modes are the whole cell's, at the search's settings. A site's share of the time includes its vibrations' free energy, and a rate from the lowest site counts only for that site's share. Only the sites and saddles that matter most were converged at 540 eV, and have their own hybrids and modes. The rest keep the search's energies, moved as those moved on average, though a hybrid can reorder them by a few tenths of an eV. A linear fit of ours, of the hybrids' energies to interatomic distances, then picked any further minima of charge +2 that a hybrid might put under the lowest, and up to three of those were converged too. One was passed over if it lay in another relaxed film, or if its own or a neighbour's undoing showed a gain in r²SCAN, or by that fit one of over half its depth in a hybrid. No value is the fit's. It also picked saddles to converge, where their assumed heights made a hybrid's way across seem too low or too high. A step's free energy is never taken as lower than that of either end. Where unconverged minima more than halved D in that way, the weightiest were converged too. A missed hop would make D too low, and a missed deeper site too high. A real film also has rarer and deeper sites than one cell, and other defects that trap, so fewer defects should move more slowly there. A formation energy has the Fermi level at the same method's conduction edge, with the atoms at rest, counts O from ½O₂ and H from ½H₂, and has Kumagai and Oba's correction for a charge's images, as the mean over the cell's converged structures at that charge. The level is the Fermi level at which the lowest forms that were found at the two charges tie, wherever they lie in the cell. It's counted from that edge, so one in the gap is negative. D is the vacancy's, as the net flow of O that it carries, and not a tracer's. D at the edge is for the Fermi level at the conduction edge, if the ionised vacancy freely becomes the cell's lowest neutral one, which is assumed not to move. That one's hops would raise it, and a lower neutral form would lower it. It leaves out the charge +1, and the change in vibrations between those two. In, Ga and Zn count as bonded to O within 2.65, 2.35 and 2.5 Å, and to H within 2.45, 2.2 and 2.25. A bond to O is broken or made if it passes that by 0.15 Å on both sides.", "film's_making": "The film is modelled by 6 cubic, periodic and stoichiometric cells of 156 atoms, with no surface and no hydrogen of their own. A learned potential cooled each from a melt, at 10 K/ps from 1,900 to 700 K, at no pressure. 2 more of this film's cells were dropped for beginning to crystallise. r²SCAN relaxed the cells to zero pressure, though a cube keeps a shear stress of about 1 GPa, and aged them: it put a vacancy (neutral, and +2) or a proton at each O, or a hydride beside each metal atom, relaxed, undid that and relaxed again, and kept any form that was over 0.04 eV lower with no O–O or metal–metal bond. A wider search can still find lower ones. A sputtered or ALD film isn't made so, and its structure may differ.", "known_errors": "An ionised vacancy's change fills much of so small a cell, so one cell's figures are rough. In six cells of different compositions, r²SCAN's search went on with more starts at every O, about 65% more hops and a longer anneal at 1,000 K. That found a lower way across in three, by 0.10 to 0.32 eV, and moved the barrier by 0.13 eV (root mean square; 9%) and D at 300 °C by 0.9 of a decade. In 12 cells the lowest site and the two weightiest saddles were converged again in a cell eight times as large, in r²SCAN at the lower cutoff and with no new search. The heights of 19 saddles moved by 0.27 eV (root mean square; 19% of the mean barrier), and by up to 0.8, while 5 didn't converge. None of those cells was of lowered density. A minimum that is nearer to several relaxed films than to the first takes the greatest of their gains, which may be too much. At the search's own sites every method takes r²SCAN's gain, which the lowest has in about a third of the cells. Some of a site's depth in a hybrid may be a gain of the film's that r²SCAN lacks. The remaining tests were of single hops in such films. At the full cutoff and with opposite finite differences, 12 hops' r²SCAN prefactors moved by 0.08 of a decade (root mean square; 20%), but the harmonic approximation itself wasn't tested. At the same structures, 31 r²SCAN barriers differed in VASP by 0.05 eV (root mean square; 6%). Against the RPA at the same structures, 36 barriers of defects with H were on average 12% lower in r²SCAN, and 7 to 8% in HSE06 and DD-PBE0, while HISS's scattered by 12%. For 24 of bare vacancies, the root mean square difference was 5% in HSE06 and DD-PBE0, 10% in r²SCAN and 14% in HISS.", "lab_check": "We found no measured barrier or rate that is known to be this defect's, so these values are unchecked. Models of films' anneals and transistors' drift that were built on like calculations have missed their tests against measurements.", "cell": {"name": "cell 3", "atoms": "In12 Ga12 Zn48 O84", "side_Å": 12.46, "film's_density_g/cm³": 5.7, "defects_per_cm³": "5e+20"}, "search": "654 relaxations and 630 tried hops gave 474 minima and 296 saddles that were kept. Of those, 6 sites and 11 tops were converged at 540 eV and kept, which in r²SCAN at 300 °C have 89% of the defect's time and 45% of the resistance. The main ones are given.", "lowest_sites": [{"site": "O 100 (In2GaZn)", "film's_change": {"furthest_move": "O by 1.56 Å", "move_over_0.5_Å": "3 O, 1 Ga and 1 Zn", "bonds_broken": "4 Zn–O", "bonds_made": "1 In–O, 2 Ga–O and 1 Zn–O"}, "over_the_lowest_eV": {"r²SCAN": 0.0, "HSE06": 0.0, "DD-PBE0": 0.0, "HISS": 0.0, "HSE06, relaxed": 0.0}, "share_of_the_defect's_time_in_r²SCAN": {"100 °C": "66%", "400 °C": "20%"}}, {"site": "O 100 (In2GaZn)", "film's_change": {"furthest_move": "Ga by 1.21 Å", "move_over_0.5_Å": "1 Ga, 1 Zn and 2 O", "bonds_broken": "3 Zn–O", "bonds_made": "1 Ga–O and 1 Zn–O"}, "over_the_lowest_eV": {"r²SCAN": 0.11, "HSE06": 0.07, "DD-PBE0": 0.06, "HISS": 0.03, "HSE06, relaxed": 0.07}, "share_of_the_defect's_time_in_r²SCAN": {"100 °C": "5%", "400 °C": "8%"}}], "lowest_way_across_in_r²SCAN": {"steps": 17, "sites": "O 122 (InZn3), O 96 (InZn3), O 140 (Zn4), O 121 (GaZn2), O 107 (In2Zn2), O 100 (In2GaZn), O 148 (In3Zn), O 122 (InZn3)"}, "limiting_steps": [{"step": "O moves into the vacancy", "top": "a saddle", "sites": ["In3Zn", "InZn3"], "O_moves_Å": 3.05, "film's_change": {"furthest_move": "O by 3.05 Å", "move_over_0.5_Å": "4 O and 4 Zn", "bonds_broken": "1 In–O and 6 Zn–O", "bonds_made": "2 In–O and 7 Zn–O"}, "moving_O's_metals": "Zn at 2.04 Å (4 O), In at 2.08 Å (5 O), Zn at 2.38 Å (4 O), In at 2.47 Å (5 O)", "atoms_within_3.5_Å_of_the_moving_O_xyz": "O 0.00 0.00 0.00; Zn -0.83 0.73 1.72; In 0.04 -1.69 -1.21; Zn -1.87 1.19 -0.87; In 2.46 0.16 -0.18; Zn 0.47 2.64 0.55; O 1.62 1.99 -1.00; O -1.63 2.20 0.69; O 2.18 -1.87 -0.86; O -1.23 -0.83 2.63; O -0.16 -3.01 0.43; O 0.82 -0.49 -2.89; O 0.65 1.83 2.40; In 0.34 -2.10 2.24; O -0.90 1.83 -2.32; Ga 0.84 1.36 -2.65", "imaginary_wavenumber_cm⁻¹": 144, "over_the_lowest_site_eV": {"r²SCAN": 1.4, "HSE06": 1.44, "DD-PBE0": 1.46, "HISS": 1.56, "HSE06, relaxed": 1.43}, "prefactor_from_r²SCAN's_lowest_site_THz": {"100 °C": 54.0, "200 °C": 53.0, "300 °C": 53.0, "400 °C": 53.0}, "share_of_the_network's_resistance_in_r²SCAN": {"100 °C": "17%", "400 °C": "8%"}, "sets_the_barrier_in": ["r²SCAN"]}, {"step": "the film rearranges about the defect", "top": "a saddle", "sites": ["InZn3", "Zn4"], "O_moves_Å": 1.44, "film's_change": {"furthest_move": "O by 1.44 Å", "move_over_0.5_Å": "2 O and 5 Zn", "bonds_broken": "1 Zn–O", "bonds_made": "1 In–O and 3 Zn–O"}, "moving_O's_metals": "Zn at 1.87 Å (3 O), Zn at 1.98 Å (4 O), Zn at 2.01 Å (5 O)", "atoms_within_3.5_Å_of_the_moving_O_xyz": "O 0.00 0.00 0.00; Zn -0.88 -1.20 -1.13; Zn 0.56 1.51 1.16; Zn 0.16 -1.10 1.68; In -2.70 0.25 0.88; O 1.46 0.29 2.47; O -1.56 -0.52 2.38; O -2.73 -0.68 -1.15; O -1.06 2.67 1.28; Zn 2.41 1.10 -1.74; Zn 2.84 -0.61 1.29; O 1.89 -2.33 1.10; O -0.25 -2.70 -2.07; Zn 1.36 -1.68 -2.70", "imaginary_wavenumber_cm⁻¹": 94, "over_the_lowest_site_eV": {"r²SCAN": 1.36, "HSE06": 1.57, "DD-PBE0": 1.6, "HISS": 1.89, "HSE06, relaxed": 1.57}, "prefactor_from_r²SCAN's_lowest_site_THz": {"100 °C": 69.0, "200 °C": 52.0, "300 °C": 45.0, "400 °C": 41.0}, "share_of_the_network's_resistance_in_r²SCAN": {"100 °C": "6%", "400 °C": "13%"}}, {"step": "O moves into the vacancy", "top": "a saddle", "sites": ["InGaZn", "InGa2Zn"], "O_moves_Å": 1.7, "film's_change": {"furthest_move": "O by 1.70 Å", "move_over_0.5_Å": "3 O", "bonds_broken": "2 In–O, 1 Ga–O and 4 Zn–O", "bonds_made": "1 In–O, 1 Ga–O and 1 Zn–O"}, "moving_O's_metals": "Ga at 1.81 Å (4 O), Zn at 1.89 Å (5 O), Ga at 2.12 Å (5 O)", "atoms_within_3.5_Å_of_the_moving_O_xyz": "O 0.00 0.00 0.00; Ga -1.21 -1.10 0.78; Zn 0.42 1.54 -1.02; Ga -0.01 -1.24 -1.73; O -0.48 -2.53 -0.15; O -0.14 0.40 -2.75; In 2.04 0.93 1.66; O 2.45 1.32 -0.45; O 1.69 -1.77 -1.73; O -3.00 -0.75 0.82; Zn 2.92 -1.29 -0.33; O -1.08 -1.81 2.50; O -1.30 3.01 -0.47; O 0.38 0.58 3.31; O 1.26 2.88 1.41", "imaginary_wavenumber_cm⁻¹": 109, "over_the_lowest_site_eV": {"r²SCAN": 1.52, "HSE06": 1.69, "DD-PBE0": 1.72, "HISS": 1.97, "HSE06, relaxed": 1.68}, "prefactor_from_r²SCAN's_lowest_site_THz": {"100 °C": 430.0, "200 °C": 360.0, "300 °C": 320.0, "400 °C": 300.0}, "share_of_the_network's_resistance_in_r²SCAN": {"100 °C": "8%", "400 °C": "7%"}}, {"step": "the film rearranges about the defect", "top": "a saddle", "sites": ["InGaZn2", "InZn3"], "O_moves_Å": 0.71, "film's_change": {"furthest_move": "Zn by 1.31 Å", "move_over_0.5_Å": "4 Zn and 5 O", "bonds_broken": "7 Zn–O", "bonds_made": "2 In–O and 3 Zn–O"}, "moving_O's_metals": "Zn at 1.93 Å (4 O), Zn at 2.01 Å (4 O), In at 2.17 Å (5 O)", "atoms_within_3.5_Å_of_the_moving_O_xyz": "O 0.00 0.00 0.00; Zn -1.53 0.53 -1.04; Zn 0.99 1.13 1.33; In 1.89 -0.76 -0.74; Zn -1.23 -2.19 0.99; Zn -0.20 2.89 -0.53; O 2.83 0.37 0.86; O 1.21 0.16 2.99; O 1.16 -1.69 -2.49; O -2.11 -0.94 2.35; O -2.03 -0.65 -2.53; O 2.33 -2.26 0.71; O -1.35 2.27 -2.07; O 0.83 3.05 1.13; O -3.21 1.11 -0.09; O -0.98 -3.22 -0.73; O 1.32 2.69 -1.76", "imaginary_wavenumber_cm⁻¹": 63, "over_the_lowest_site_eV": {"r²SCAN": 1.34, "HSE06": 1.46, "DD-PBE0": 1.49, "HISS": 1.72, "HSE06, relaxed": 1.46}, "prefactor_from_r²SCAN's_lowest_site_THz": {"100 °C": 68.0, "200 °C": 52.0, "300 °C": 45.0, "400 °C": 42.0}, "share_of_the_network's_resistance_in_r²SCAN": {"100 °C": "0%", "400 °C": "0%"}, "sets_the_barrier_in": ["HSE06", "DD-PBE0", "HISS", "HSE06, relaxed"]}], "long-range_barrier_eV": {"r²SCAN": 1.4, "HSE06": 1.46, "DD-PBE0": 1.49, "HISS": 1.72, "HSE06, relaxed": 1.46}, "its_range_across_methods": {"eV": 0.31, "percent_of_their_mean": 21}, "that_barrier_plus_the_lowest_site's_formation_energy_eV": {"r²SCAN": 3.61, "HSE06": 3.85, "DD-PBE0": 4.69, "HISS": 5.01, "HSE06, relaxed": 3.92}, "plainly_relaxed_vacancies_over_the_lowest_site_in_r²SCAN_eV": {"least": 0.25, "median": 1.34}, "level_(+2/0)_between_the_lowest_forms,_from_the_conduction_edge_eV": {"r²SCAN": 0.2, "HSE06": -0.01, "DD-PBE0": -0.39, "HISS": -0.31, "HSE06, relaxed": -0.04}, "diffusivity": {"100 °C": {"log10_of_D_in_cm²/s": {"r²SCAN": -19.1, "HSE06": -20.6, "DD-PBE0": -20.9, "HISS": -23.8, "HSE06, relaxed": -20.5}, "range_in_decades": 4.7, "log10_of_D_at_the_edge": {"r²SCAN": -19.1, "HSE06": -20.8, "DD-PBE0": -31.1, "HISS": -31.7, "HSE06, relaxed": -21.3}}, "200 °C": {"log10_of_D_in_cm²/s": {"r²SCAN": -15.3, "HSE06": -16.6, "DD-PBE0": -16.9, "HISS": -19.0, "HSE06, relaxed": -16.4}, "range_in_decades": 3.7, "log10_of_D_at_the_edge": {"r²SCAN": -15.3, "HSE06": -16.7, "DD-PBE0": -24.6, "HISS": -25.0, "HSE06, relaxed": -17.0}}, "300 °C": {"log10_of_D_in_cm²/s": {"r²SCAN": -12.8, "HSE06": -14.0, "HISS": -15.9, "HSE06, relaxed": -13.8}, "range_in_decades": 3.1, "log10_of_D_at_the_edge": {"r²SCAN": -12.8}}, "400 °C": {"log10_of_D_in_cm²/s": {"r²SCAN": -11.1, "HSE06": -12.1, "DD-PBE0": -12.3, "HISS": -13.8, "HSE06, relaxed": -12.0}, "range_in_decades": 2.6, "log10_of_D_at_the_edge": {"r²SCAN": -11.1, "HSE06": -12.2, "DD-PBE0": -17.3, "HISS": -17.6, "HSE06, relaxed": -12.2}}}, "Arrhenius_fit_of_D": {"activation_energy_eV": {"r²SCAN": 1.33, "HSE06": 1.4, "DD-PBE0": 1.43, "HISS": 1.67, "HSE06, relaxed": 1.41}, "log10_of_D0_in_cm²/s": {"r²SCAN": -1.2, "HSE06": -1.6, "DD-PBE0": -1.6, "HISS": -1.2, "HSE06, relaxed": -1.4}}, "notes": ["The defect was undone at 65 minima of charge +2, and gains of up to 0.31 eV were added back at 7 of all 474.", "At 1 of the sites and tops that matter the run at the full cutoff failed or moved away, so the search's energy stands in."], "run_times": ["rough r²SCAN relaxations of a search, in our DFT code, 215 runs (156 atoms): 42 to 1,007 s each on 4 vCPUs (AMD EPYC, Intel Xeon).", "rough r²SCAN searches for saddles, from guesses or nudged elastic bands, with their descents, in our DFT code, 210 runs (155 atoms): 434 to 5,034 s each on 4 vCPUs (AMD EPYC, Intel Xeon).", "rough r²SCAN nudged elastic bands with twice the images, and their saddles and descents, in our DFT code, 3 runs (155 atoms): 697 to 1,253 s each on 8 vCPUs (AMD EPYC, Intel Xeon).", "r²SCAN relaxation and single point, in our DFT code, 5 runs (155 atoms): 11 to 12 s each on one H200.", "single points in HSE06, DD-PBE0, HISS, with the search for lower states, in our DFT code, 15 runs (155 atoms): 34 to 47 s each on one H200.", "HSE06 relaxation and single point, in our DFT code, 6 runs (155 atoms): 18 to 24 s each on one H200.", "the whole cell's rough r²SCAN force constants, by finite differences, in our DFT code, 16 runs (155 atoms): 100 to 130 s each on one H200.", "r²SCAN relaxation and single point, in our DFT code (155 atoms): 12 s on one H100.", "single points in HSE06, DD-PBE0, HISS, with the search for lower states, in our DFT code, 2 runs (155 atoms): 41 to 43 s each on one H100.", "r²SCAN saddle search and single point, in our DFT code, 9 runs (155 atoms): 12 to 13 s each on one H200.", "HSE06 saddle search and single point, in our DFT code, 10 runs (155 atoms): 21 to 31 s each on one H200.", "r²SCAN saddle search and single point, in our DFT code (155 atoms): 13 s on one H100.", "the whole cell's rough r²SCAN force constants, by finite differences, in our DFT code, 2 runs (155 atoms): 118 to 132 s each on one H100.", "the molecule O₂ in each method, in our DFT code (2 atoms): 50 s on one H200.", "r²SCAN saddle search and single point, in our DFT code (155 atoms): 170 s on 8 vCPUs (AMD EPYC).", "HSE06 saddle search and single point, in our DFT code (155 atoms): 26 s on one H100."]}